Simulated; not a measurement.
{"series": "Zn clusters on W(110), with half a layer of O in threefold hollows (2×1)", "what_changes": "the number of atoms", "about": "These values are gathered from the members' own records, and the series may have further members that aren't given here. A pair of members is compared in the methods that have both. The methods disagree on it if two put it in opposite orders, each by more than any stated margin, and it's otherwise too close to tell if one is within that margin. Signs are counted likewise. A percentage is null where the mean size is within the margin. Agreement between methods doesn't show that they're right.", "quantities": [{"quantity": "binding of the last atom, against a lone adatom, in eV", "methods_and_checks": ["Slab DFT in our DFT code, on the lowest flat and heaped clusters that a search with learned potentials and DFT found. Each semilocal method relaxed those, and any hybrid's or VASP's values are single points. A positive binding is a gain. One that breaks or much stretches a bond of the slab counts as reacted, and is used only where no other was found, or where most clusters react. A cluster is heaped if an atom sits on top of others, or stands over 1.2 Å above one and clearly further from the slab, so an upright one counts. Any other is called flat, and can be tilted, puckered or even three-dimensional. Either may be a saddle. This method missed our own marks against measurements. In r²SCAN+rVV10, dimers' binding on metals had a median error of 47% (0.09 eV; always guessing the measured median gives 34%), too strong in 6 of 14, with the right sign in 10 of 11 changes over 0.1 eV. Lone atoms' binding, nearly all on metals, had a median error of 26% (0.53 eV; always guessing the measured median gives 15%), too strong in 21 of 26, with the right sign in 48 of 62 changes over 0.1 eV. Whether the flat cluster of six is the lower gave the observed wetting in 50 of 59 pairs, and wrongly said 'wets' in 9 and 'does not wet' in 0, while guessing that metals alone are wetted gets 50. No nitride, silica or passivated face was among these. The search can miss a form's lowest cluster, and the slab, its mesh or a sheet's cell can be too small. A search of twice the effort from another seed, on 25 random pairs whose surface mostly stays intact, ended over 0.1 eV lower for 8 of 129 structures and as much higher for 1 (by at most 1.2 eV, or 11% of that one's binding against free atoms). It found 6 forms that the first hadn't, and missed 3. With a denser mesh (and a metal one layer thicker) or a wider sheet, the binding per atom of 12 clusters of four against free atoms moved by at most 0.09 eV (2%). Heaped less flat moved by at most 0.11 eV (10% of its mean size), but for one case whose new search missed the lowest heap, by 2.0 eV."], "members": [{"member": "2 atoms", "r²SCAN+rVV10": 0.38, "RPBE": 0.22, "PBEsol": 0.32}, {"member": "3 atoms", "r²SCAN+rVV10": 0.43, "RPBE": 0.31, "PBEsol": 0.36}, {"member": "4 atoms", "note": "Its flat form's atoms differ in height by 1.0 Å, so that form isn't a level layer. Its own record lists doubts.", "r²SCAN+rVV10": -0.07, "RPBE": 0.02, "PBEsol": -0.18}, {"member": "5 atoms", "note": "Its flat form's atoms differ in height by 1.0 Å, so that form isn't a level layer. Its own record lists doubts.", "r²SCAN+rVV10": 0.48, "RPBE": 0.23, "PBEsol": 0.4}, {"member": "6 atoms", "note": "Its flat form's atoms differ in height by 1.0 Å, so that form isn't a level layer. Its own record lists doubts.", "r²SCAN+rVV10": 0.33, "RPBE": 0.11, "PBEsol": 0.26}], "agreement": {"margin": 0.05, "all methods": {"on_each_member's_sign": {"agree": 4, "disagree": 0, "too_close_to_tell": 1}, "on_each_pair's_order": {"agree": 6, "disagree": 0, "too_close_to_tell": 4}}, "RPBE against r²SCAN+rVV10": {"on_each_member's_sign": {"agree": 4, "disagree": 0, "too_close_to_tell": 1}, "on_each_pair's_order": {"agree": 6, "disagree": 0, "too_close_to_tell": 4}, "mean_difference": -0.132, "mean_absolute_difference_as_percent_of_the_mean_size": 49.7, "mean_absolute_difference_in_changes_between_members_as_percent_of_their_mean_size": 65.0}, "PBEsol against r²SCAN+rVV10": {"on_each_member's_sign": {"agree": 5, "disagree": 0}, "on_each_pair's_order": {"agree": 7, "disagree": 0, "too_close_to_tell": 3}, "mean_difference": -0.078, "mean_absolute_difference_as_percent_of_the_mean_size": 23.1, "mean_absolute_difference_in_changes_between_members_as_percent_of_their_mean_size": 9.2}}}, {"quantity": "energy per atom over the bulk metal, in eV", "methods_and_checks": ["Slab DFT in our DFT code, on the lowest flat and heaped clusters that a search with learned potentials and DFT found. Each semilocal method relaxed those, and any hybrid's or VASP's values are single points. A positive binding is a gain. One that breaks or much stretches a bond of the slab counts as reacted, and is used only where no other was found, or where most clusters react. A cluster is heaped if an atom sits on top of others, or stands over 1.2 Å above one and clearly further from the slab, so an upright one counts. Any other is called flat, and can be tilted, puckered or even three-dimensional. Either may be a saddle. This method missed our own marks against measurements. In r²SCAN+rVV10, dimers' binding on metals had a median error of 47% (0.09 eV; always guessing the measured median gives 34%), too strong in 6 of 14, with the right sign in 10 of 11 changes over 0.1 eV. Lone atoms' binding, nearly all on metals, had a median error of 26% (0.53 eV; always guessing the measured median gives 15%), too strong in 21 of 26, with the right sign in 48 of 62 changes over 0.1 eV. Whether the flat cluster of six is the lower gave the observed wetting in 50 of 59 pairs, and wrongly said 'wets' in 9 and 'does not wet' in 0, while guessing that metals alone are wetted gets 50. No nitride, silica or passivated face was among these. The search can miss a form's lowest cluster, and the slab, its mesh or a sheet's cell can be too small. A search of twice the effort from another seed, on 25 random pairs whose surface mostly stays intact, ended over 0.1 eV lower for 8 of 129 structures and as much higher for 1 (by at most 1.2 eV, or 11% of that one's binding against free atoms). It found 6 forms that the first hadn't, and missed 3. With a denser mesh (and a metal one layer thicker) or a wider sheet, the binding per atom of 12 clusters of four against free atoms moved by at most 0.09 eV (2%). Heaped less flat moved by at most 0.11 eV (10% of its mean size), but for one case whose new search missed the lowest heap, by 2.0 eV."], "members": [{"member": "2 atoms", "r²SCAN+rVV10": 0.37, "RPBE": 0.27, "PBEsol": 0.34}, {"member": "3 atoms", "r²SCAN+rVV10": 0.29, "RPBE": 0.2, "PBEsol": 0.28}, {"member": "4 atoms", "note": "Its flat form's atoms differ in height by 1.0 Å, so that form isn't a level layer. Its own record lists doubts.", "r²SCAN+rVV10": 0.37, "RPBE": 0.24, "PBEsol": 0.38}, {"member": "5 atoms", "note": "Its flat form's atoms differ in height by 1.0 Å, so that form isn't a level layer. Its own record lists doubts.", "r²SCAN+rVV10": 0.32, "RPBE": 0.22, "PBEsol": 0.32}, {"member": "6 atoms", "note": "Its flat form's atoms differ in height by 1.0 Å, so that form isn't a level layer. Its own record lists doubts.", "r²SCAN+rVV10": 0.3, "RPBE": 0.23, "PBEsol": 0.31}], "agreement": {"margin": 0.04, "all methods": {"on_each_member's_sign": {"agree": 5, "disagree": 0}, "on_each_pair's_order": {"agree": 1, "disagree": 0, "too_close_to_tell": 9}}, "RPBE against r²SCAN+rVV10": {"on_each_member's_sign": {"agree": 5, "disagree": 0}, "on_each_pair's_order": {"agree": 2, "disagree": 0, "too_close_to_tell": 8}, "mean_difference": -0.098, "mean_absolute_difference_as_percent_of_the_mean_size": 29.7, "mean_absolute_difference_in_changes_between_members_as_percent_of_their_mean_size": 56.5}, "PBEsol against r²SCAN+rVV10": {"on_each_member's_sign": {"agree": 5, "disagree": 0}, "on_each_pair's_order": {"agree": 4, "disagree": 0, "too_close_to_tell": 6}, "mean_difference": -0.004, "mean_absolute_difference_as_percent_of_the_mean_size": 3.6, "mean_absolute_difference_in_changes_between_members_as_percent_of_their_mean_size": 43.5}}}, {"quantity": "heaped less flat, for the whole cluster (positive if flat is lower), in eV", "methods_and_checks": ["Slab DFT in our DFT code, on the lowest flat and heaped clusters that a search with learned potentials and DFT found. Each semilocal method relaxed those, and any hybrid's or VASP's values are single points. A positive binding is a gain. One that breaks or much stretches a bond of the slab counts as reacted, and is used only where no other was found, or where most clusters react. A cluster is heaped if an atom sits on top of others, or stands over 1.2 Å above one and clearly further from the slab, so an upright one counts. Any other is called flat, and can be tilted, puckered or even three-dimensional. Either may be a saddle. This method missed our own marks against measurements. In r²SCAN+rVV10, dimers' binding on metals had a median error of 47% (0.09 eV; always guessing the measured median gives 34%), too strong in 6 of 14, with the right sign in 10 of 11 changes over 0.1 eV. Lone atoms' binding, nearly all on metals, had a median error of 26% (0.53 eV; always guessing the measured median gives 15%), too strong in 21 of 26, with the right sign in 48 of 62 changes over 0.1 eV. Whether the flat cluster of six is the lower gave the observed wetting in 50 of 59 pairs, and wrongly said 'wets' in 9 and 'does not wet' in 0, while guessing that metals alone are wetted gets 50. No nitride, silica or passivated face was among these. The search can miss a form's lowest cluster, and the slab, its mesh or a sheet's cell can be too small. A search of twice the effort from another seed, on 25 random pairs whose surface mostly stays intact, ended over 0.1 eV lower for 8 of 129 structures and as much higher for 1 (by at most 1.2 eV, or 11% of that one's binding against free atoms). It found 6 forms that the first hadn't, and missed 3. With a denser mesh (and a metal one layer thicker) or a wider sheet, the binding per atom of 12 clusters of four against free atoms moved by at most 0.09 eV (2%). Heaped less flat moved by at most 0.11 eV (10% of its mean size), but for one case whose new search missed the lowest heap, by 2.0 eV."], "members": [{"member": "4 atoms", "note": "Its flat form's atoms differ in height by 1.0 Å, so that form isn't a level layer. Its own record lists doubts.", "r²SCAN+rVV10": 0.28, "PBEsol": 0.34}, {"member": "5 atoms", "note": "Its flat form's atoms differ in height by 1.0 Å, so that form isn't a level layer. Its own record lists doubts.", "r²SCAN+rVV10": 0.34, "RPBE": 0.17, "PBEsol": 0.34}, {"member": "6 atoms", "note": "Its flat form's atoms differ in height by 1.0 Å, so that form isn't a level layer. Its own record lists doubts.", "r²SCAN+rVV10": 0.21, "RPBE": 0.03, "PBEsol": 0.24}], "agreement": {"margin": 0.05, "all methods": {"on_each_member's_sign": {"agree": 2, "disagree": 0, "too_close_to_tell": 1}, "on_each_pair's_order": {"agree": 2, "disagree": 0, "too_close_to_tell": 1}}, "PBEsol against r²SCAN+rVV10": {"on_each_member's_sign": {"agree": 3, "disagree": 0}, "on_each_pair's_order": {"agree": 2, "disagree": 0, "too_close_to_tell": 1}, "mean_difference": 0.03, "mean_absolute_difference_as_percent_of_the_mean_size": 10.8, "mean_absolute_difference_in_changes_between_members_as_percent_of_their_mean_size": 46.2}, "RPBE against r²SCAN+rVV10": {"on_each_member's_sign": {"agree": 1, "disagree": 0, "too_close_to_tell": 1}, "on_each_pair's_order": {"agree": 1, "disagree": 0}, "mean_difference": -0.175, "mean_absolute_difference_as_percent_of_the_mean_size": 63.6, "mean_absolute_difference_in_changes_between_members_as_percent_of_their_mean_size": 7.7}}}]}